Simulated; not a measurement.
{"property": "nucleation of a metal on a surface: a small cluster, flat against heaped", "metal": "In", "atoms": 6, "substrate": "bare Si(100), with buckled dimers (p(2×2))", "series": ["In clusters on bare Si(100), with buckled dimers (p(2×2)), by the number of atoms", "Clusters of 6 atoms on bare Si(100), with buckled dimers (p(2×2)), by the metal", "Clusters of 6 In atoms, by the substrate"], "slab": "The slab was cut from the bulk crystal, with 7 atomic layers and an H-capped back. The lowest 2 layers and their H are held. Its cell has 72 atoms. The p(2×2) buckling stands in for the real face's closely related c(4×2).", "method": "Plane-wave PAW DFT, with a dipole correction, a 2×2 k-mesh shifted off Γ and 0.03 eV of Gaussian smearing, from which the energies are extrapolated to none. r²SCAN+rVV10 (cutoff 510 eV) chose the structures. PBEsol (510 eV) and rev-vdW-DF2 (510 eV) relaxed those again wherever they give a value, with no wider search. All are on r²SCAN+rVV10's lattice. HSE06+D3(BJ) (510 eV) gives single points on r²SCAN+rVV10's structures. In the DFT code each final energy had a search for lower electronic states with collinear spins, which doesn't try every magnetic order. There is no spin–orbit, zero-point or thermal term, and no vibrations were calculated. The free atom is in each method's lowest state, which needn't be the real atom's.", "search": "The learned potentials PET-MAD-S v1.6.0 and PET-OMat-S v1.0.0 (with D3) and a third one relaxed 490 random, grown and altered starts, and any that split or came within 4.3 Å of its periodic image was dropped. r²SCAN+rVV10 at 450 eV on a 1×1 k-mesh shifted off Γ began to relax 21 of their low structures, and went on with 6, of which 3 had the full settings. A potential also chose some of the relaxations' steps, but every structure here ends on DFT's own forces (at most 0.06 eV/Å, or 0.08 in the other relaxed methods). In rev-vdW-DF2 the lone adatom is a lower one, at another site or spin than the one that is printed, from a separate search for its diffusion in the same cell. The clusters had no such search, so that is left out of the agreement on the binding's sign.", "definitions": "A cluster is heaped if an atom sits on top of others, or stands over 1.2 Å above one and clearly further from the slab, so an upright one counts. Any other is called flat, and can be tilted, puckered or even three-dimensional. Either may be a saddle. One under which a bond of the slab has parted counts apart, as reacted. Reactions, alloying and defects weren't searched for. But for their difference, the energies are of the lower of flat and heaped, and a positive binding is a gain.", "known_errors": "This method missed our own marks against measurements. In r²SCAN+rVV10, dimers' binding on metals had a median error of 47% (0.09 eV; always guessing the measured median gives 34%), too strong in 6 of 14, with the right sign in 10 of 11 changes over 0.1 eV. Lone atoms' binding, nearly all on metals, had a median error of 26% (0.53 eV; always guessing the measured median gives 15%), too strong in 21 of 26, with the right sign in 48 of 62 changes over 0.1 eV. Whether the flat cluster of six is the lower gave the observed wetting in 50 of 59 pairs, and wrongly said 'wets' in 9 and 'does not wet' in 0, while guessing that metals alone are wetted gets 50. No nitride, silica or passivated face was among these. A search of twice the effort from another seed, on 25 random pairs of this sort, ended over 0.1 eV lower for 8 of 129 structures and as much higher for 1 (by at most 1.2 eV, or 11% of that one's binding against free atoms). It found 6 forms that the first hadn't, and missed 3. With a denser mesh (and a metal one layer thicker) or a wider sheet, the binding per atom of 12 clusters of four against free atoms moved by at most 0.09 eV (2%). Heaped less flat moved by at most 0.11 eV (10% of its mean size), but for one case whose new search missed the lowest heap, by 2.0 eV.", "doubts": ["Some of these results are doubtful; see the notes after them."], "note": "Its flat form's atoms differ in height by 1.2 Å, so that form isn't a level layer.", "energies_eV": {"heaped less flat, for the whole cluster (positive if flat is lower)": {"r²SCAN+rVV10": 1.25, "PBEsol": 1.15, "rev-vdW-DF2": 1.15, "HSE06+D3(BJ)": 1.25}, "binding per atom, against lone adatoms": {"r²SCAN+rVV10": 0.34, "PBEsol": 0.19, "rev-vdW-DF2": 0.23, "HSE06+D3(BJ)": 0.41}, "binding of the last atom, against a lone adatom": {"r²SCAN+rVV10": 0.18, "PBEsol": 0.07, "rev-vdW-DF2": 0.19}, "binding per atom, against free atoms": {"r²SCAN+rVV10": 3.1, "PBEsol": 3.08, "rev-vdW-DF2": 2.82, "HSE06+D3(BJ)": 3.09}, "binding against two clusters, of 4 and 2 atoms": {"r²SCAN+rVV10": 0.12, "PBEsol": 0.55, "rev-vdW-DF2": 0.59, "HSE06+D3(BJ)": 0.39}, "binding against two clusters, of 3 and 3 atoms": {"r²SCAN+rVV10": 0.0, "PBEsol": -0.08, "rev-vdW-DF2": 0.08}}, "agreement_on_the_sign": {"heaped less flat, for the whole cluster (positive if flat is lower)": "all 4 methods agree", "binding per atom, against lone adatoms": "all 3 methods agree"}, "structures_in_r²SCAN+rVV10": {"surface_cell_ang": [[10.87, 0.0], [0.0, 10.87]], "flat": {"shape": "three-dimensional", "raised_atoms": 0, "distances_between_neighbours_ang": [2.89, 2.89, 3.16, 3.16, 3.16, 3.16], "each_atom's_nearest_in_the_slab_ang": ["Si 2.76, Si 2.76, Si 3.05", "Si 2.67, Si 2.67, Si 2.98", "Si 2.67, Si 2.67, Si 2.98", "Si 2.76, Si 2.76, Si 3.05", "Si 2.98, Si 2.98", "Si 2.98, Si 2.98"], "heights_over_the_clean_slab's_highest_atom_but_H_ang": [1.44, 1.21, 1.21, 1.44, 2.45, 2.45], "largest_move_of_a_slab_atom_but_H_ang": 0.6, "atoms'_Hirshfeld_moments_muB": [0.0, 0.0, 0.0, 0.0, 0.0, 0.0], "moment_of_the_cell_muB": 0.0, "highest_filled_and_lowest_empty_level_on_the_mesh_from_the_vacuum_eV": [-4.63, -3.64], "binding_within_the_cluster_lifted_off_and_frozen_eV": 7.36, "binding_of_that_frozen_cluster_to_the_slab_eV": 11.25, "distance_to_its_periodic_image_ang": 5.2, "atoms_from_its_middle_ang": ["In -1.57 1.57 -0.26", "In -3.61 3.61 -0.49", "In 3.61 -3.61 -0.49", "In 1.57 -1.57 -0.26", "In -1.42 -1.42 0.75", "In 1.42 1.42 0.75"], "nearest_slab_atoms_ang": ["Si 5.85 -3.30 -1.91", "Si -5.85 3.30 -1.91", "Si 3.30 -5.85 -1.91", "Si -3.30 5.85 -1.91", "Si -0.50 -2.18 -1.98", "Si 0.50 2.18 -1.98", "Si 2.18 0.50 -1.98", "Si -2.18 -0.50 -1.98", "Si 4.17 -4.17 -3.37", "Si -4.17 4.17 -3.37", "Si 1.28 -1.28 -3.28", "Si -1.28 1.28 -3.28"]}, "heaped": {"shape": "three-dimensional", "raised_atoms": 1, "distances_between_neighbours_ang": [2.92, 2.92, 2.95, 2.97, 2.97, 3.5, 3.51], "each_atom's_nearest_in_the_slab_ang": ["Si 2.61, Si 2.98", "Si 2.64", "Si 2.66, Si 2.86, Si 2.87", "Si 2.66, Si 2.86, Si 2.87", "Si 2.61, Si 2.99", "Si 3.99"], "heights_over_the_clean_slab's_highest_atom_but_H_ang": [1.43, 2.28, 1.12, 1.12, 1.43, 3.46], "largest_move_of_a_slab_atom_but_H_ang": 0.58, "bader_charge_e": 1.42, "atoms'_Hirshfeld_moments_muB": [0.0, 0.0, 0.0, 0.0, 0.0, 0.0], "moment_of_the_cell_muB": 0.0, "highest_filled_and_lowest_empty_level_on_the_mesh_from_the_vacuum_eV": [-4.23, -3.55], "binding_within_the_cluster_lifted_off_and_frozen_eV": 7.85, "binding_of_that_frozen_cluster_to_the_slab_eV": 9.5, "distance_to_its_periodic_image_ang": 5.9, "atoms_from_its_middle_ang": ["In -1.14 -1.91 -0.38", "In 2.24 -2.24 0.47", "In -0.25 3.09 -0.69", "In -3.09 0.25 -0.69", "In 1.91 1.14 -0.38", "In 0.33 -0.33 1.66"], "nearest_slab_atoms_ang": ["Si -1.69 -3.79 -2.12", "Si 3.79 1.69 -2.12", "Si 2.79 -2.79 -2.05", "Si -0.01 5.36 -2.05", "Si -5.36 0.01 -2.05", "Si -2.74 2.74 -2.05", "Si -3.61 0.93 -3.43", "Si -0.93 3.61 -3.43", "Si 1.09 -1.09 -2.18", "Si -0.77 -2.01 -3.40", "Si 2.01 0.77 -3.40"]}}, "states_in_HSE06+D3(BJ)": {"flat": {"moment_of_the_cell_muB": 0.0, "highest_filled_and_lowest_empty_level_on_the_mesh_from_the_vacuum_eV": [-4.64, -3.41]}, "heaped": {"moment_of_the_cell_muB": 0.0, "highest_filled_and_lowest_empty_level_on_the_mesh_from_the_vacuum_eV": [-4.27, -3.3]}, "clean slab": {"band_edges_from_the_vacuum_on_a_2x2_mesh_through_Gamma_eV": [-5.52, -4.79]}, "D3's_part_of_heaped_less_flat_which_can_jump_with_coordination_eV": -0.06}, "lone_adatom": {"binding_against_the_free_atom_eV": {"r²SCAN+rVV10": 2.76, "PBEsol": 2.89, "rev-vdW-DF2": 2.58, "HSE06+D3(BJ)": 2.68}, "in_r²SCAN+rVV10": {"each_atom's_nearest_in_the_slab_ang": ["Si 2.72, Si 2.74, Si 3.05"], "heights_over_the_clean_slab's_highest_atom_but_H_ang": [1.41], "largest_move_of_a_slab_atom_but_H_ang": 0.42, "bader_charge_e": 0.44, "atoms'_Hirshfeld_moments_muB": [0.0], "moment_of_the_cell_muB": 1.0, "highest_filled_and_lowest_empty_level_on_the_mesh_from_the_vacuum_eV": [-4.73, -4.32]}}, "free_atom's_unpaired_electrons": {"r²SCAN+rVV10": 1.0, "PBEsol": 1.0, "rev-vdW-DF2": 1.0, "HSE06+D3(BJ)": 1.0}, "clean_slab_in_r²SCAN+rVV10": {"band_edges_from_the_vacuum_on_a_2x2_mesh_through_Gamma_eV": [-5.36, -4.98]}, "other_runs": "Those of the lone adatom, the clean slab and the other references are in this pair's record of two atoms, and each smaller cluster's in its own.", "notes_on_the_results": {"doubts": ["The program questioned the state or energy of the lone adatom in HSE06+D3(BJ) (dispersion_reference_change) and the clean slab in HSE06+D3(BJ) (dispersion_reference_change)."]}, "run_times": ["relaxations with a learned potential, and not DFT, 5 runs (78 atoms): 1 to 27 s each on one shared H100.", "search for a cluster's structures on the learned potential PET-MAD-S v1.6.0 (78 atoms): 445 s on 8 vCPUs (AMD EPYC).", "search for a cluster's structures on the learned potential PET-OMat-S v1.0.0 (78 atoms): 344 s on 8 vCPUs (AMD EPYC).", "r²SCAN+rVV10 points of a first look at a cluster, in the DFT code, 9 runs (78 atoms): 60 to 223 s each on 8 vCPUs (AMD EPYC, AMD EPYC 9755, Intel Xeon).", "r²SCAN+rVV10 points of a first look at a cluster (first steps chosen on PET-MAD-S v1.6.0, corrected to them), in the DFT code, 7 runs (78 atoms): 95 to 226 s each on 8 vCPUs (AMD EPYC, AMD EPYC 9755).", "r²SCAN+rVV10 points of a first look at a cluster (first steps chosen on PET-OMat-S v1.0.0, corrected to them), in the DFT code, 5 runs (78 atoms): 106 to 183 s each on 8 vCPUs (AMD EPYC, AMD EPYC 9755, Intel Xeon).", "r²SCAN+rVV10 points that relax a cluster (first steps chosen on PET-OMat-S v1.0.0, corrected to them), in the DFT code, 3 runs (78 atoms): 21 to 141 s each on 8 vCPUs (AMD EPYC, Intel Xeon).", "r²SCAN+rVV10 points that relax a cluster (first steps chosen on PET-MAD-S v1.6.0, corrected to them), in the DFT code, 2 runs (78 atoms): 50 to 54 s each on 8 vCPUs (AMD EPYC).", "r²SCAN+rVV10 points that relax a cluster, in the DFT code (78 atoms): 14 s on 8 vCPUs (AMD EPYC).", "r²SCAN+rVV10 points that relax a cluster, with the search for lower states (first steps chosen on PET-OMat-S v1.0.0, corrected to them), in the DFT code (78 atoms): 129 s on 16 vCPUs (AMD EPYC).", "r²SCAN+rVV10 points that relax a cluster, with the search for lower states (first steps chosen on PET-MAD-S v1.6.0, corrected to them), in the DFT code (78 atoms): 141 s on 16 vCPUs (AMD EPYC).", "r²SCAN+rVV10 points that relax a cluster, with the search for lower states, in the DFT code (78 atoms): 117 s on 16 vCPUs (AMD EPYC).", "PBEsol points that relax a cluster, with the search for lower states (first steps chosen on PET-OMat-S v1.0.0, corrected to them), in the DFT code (78 atoms): 98 s on 16 vCPUs (AMD EPYC).", "rev-vdW-DF2 points that relax a cluster, with the search for lower states (first steps chosen on PET-OMat-S v1.0.0, corrected to them), in the DFT code (78 atoms): 89 s on 16 vCPUs (AMD EPYC).", "HSE06+D3(BJ) single point of a cluster on its slab, with the search for lower states, in the DFT code, 2 runs (78 atoms): 27 to 36 s each on one H100.", "r²SCAN+rVV10 single points of a cluster lifted off its slab, with the search for lower states, in the DFT code, 2 runs (6 atoms): 279 to 291 s each on 8 vCPUs (AMD EPYC 9755).", "PBEsol points that relax a cluster, with the search for lower states (first steps chosen on PET-MAD-S v1.6.0, corrected to them), in the DFT code (78 atoms): 132 s on 16 vCPUs (Intel Xeon).", "rev-vdW-DF2 points that relax a cluster, with the search for lower states (first steps chosen on PET-MAD-S v1.6.0, corrected to them), in the DFT code (78 atoms): 83 s on 16 vCPUs (AMD EPYC)."]}